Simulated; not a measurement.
{"formula": "Y2MnIr3", "space_group": "R-3m", "property": "orbital make-up of the electronic states", "method": {"name": "r²SCAN, with Löwdin's projections of the states", "program": "our DFT code", "known_error": "In our tests on 61 crystals, our DFT code and VASP agreed within 0.05 eV on a centre and 1 point on a share nine times in ten, but another choice of orbitals often changes a share by 10 to 60% of itself, and typically moves a centre by 0.1 eV, or by 0.3 for an early metal's d and 0.7 for a metal's p."}, "notes": ["Our DFT code projects the states on free atoms' orbitals, made orthogonal by Löwdin's method, and our own script averages over energy, so counts and shares are approximate.", "A shell's centre is the mean energy of the middle 80% of its filled states, over all its element's atoms, and its marks are the means around their 10% and 90% points. Its count includes its share of the bonds, so a formally empty shell has one too.", "Energies are from the Fermi level, and states are counted down to −12 eV, or −17 for Y 4d. A shell may have gaps between its marks, so its centre is a mean and needn't be a level. Weight in a distant band can pull a mark far out, and the centre too.", "Densities of states are of both spins, and are converged to about 5%, except beside narrow peaks and in dips. Those at the Fermi level are averaged over about 0.1 eV, so beside a steep edge they take in its tail.", "The rest of the states lies in shells that aren't named, such as most elements' outer s, or in no orbital, as between the atoms. Most metals' empty p shells aren't projected on, so their neighbours' counts and shares take in part of that weight.", "The d shell of Y is wide enough to take in part of the neighbours' states, so its weight in the filled states and at the Fermi level can be too high.", "These states are calculated without spin–orbit coupling, which would split Ir 5d.", "The remaining notes are on the crystal's structure and ground state.", "r²SCAN can give a metal moments that are too large, or that the real one lacks, and can choose the wrong order."], "caution": "The crystal's structure or ground state is in some doubt; see the notes after the results.", "values": {"filled_shells": {"Y 4d": {"electrons_per_atom": 2.2, "centre_eV": -2.75, "lower_mark_eV": -5.2, "upper_mark_eV": -0.5}, "Mn 3d": {"electrons_per_atom": 5.6, "centre_eV": -2.91, "lower_mark_eV": -4.7, "upper_mark_eV": -1.0}, "Ir 5d": {"electrons_per_atom": 8.0, "centre_eV": -2.93, "lower_mark_eV": -4.9, "upper_mark_eV": -0.9}}, "states_at_the_fermi_level_per_eV_per_atom": 0.52, "mean_states_per_eV_per_atom_in_ranges_from_the_fermi_level": {"−1.5 to 0 eV": 0.92, "−0.3 to 0 eV": 0.48, "0 to 0.3 eV": 0.65, "0 to 1.5 eV": 0.58}, "shares_at_the_fermi_level_percent": {"Ir 5d": 43, "Y 4d": 25, "Mn 3d": 15, "the rest": 17}, "states_at_the_fermi_level_per_eV_per_atom_of_its_element": {"Y 4d": 0.4, "Mn 3d": 0.47, "Ir 5d": 0.45}}, "structure": {"cell": {"a": 5.481, "c": 12.281}, "sites": [["Y", "6c", 0, 0, 0.3739], ["Mn", "3a", 0, 0, 0], ["Ir", "9d", 0.5, 0, 0.5]], "relaxed_in": "r²SCAN", "starting_structure": "a guess, made by putting other elements into another crystal's structure, and relaxing or resizing it with learned potentials"}, "ground_state": {"method": "r²SCAN", "program": "our DFT code", "energy_above_hull_meV_per_atom": 0, "magnetic_order": "ferromagnetic"}, "notes_on_the_results": {"notes": ["Within 1.5 eV of the Fermi level the density of states, per eV and atom and averaged over about 0.1 eV, is highest (1.39) at −1.25 eV. Within 1.5 eV of the Fermi level it is lowest (0.32) at +1.35 eV.", "The remaining notes are on the crystal's structure and ground state.", "Learned potentials relaxed some other structures of this formula and put them higher, and DFT didn't calculate them, so one may still be lower."]}, "run_times": {"this_property": ["Our DFT code, r²SCAN single point with density of states (6 atoms, 8×8×8 k-mesh, 15×15×15 k-mesh for the density of states, spin-polarised): 31 s on 16 vCPUs (AMD EPYC)."]}}